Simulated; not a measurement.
{"series": "On MnCl₂(10-14), one Mn atom takes one CO after another", "what_changes": "their number", "about": "These values are gathered from the members' own records, and the series may have further members that aren't given here. A pair of members is compared in the methods that have both. The methods disagree on it if two put it in opposite orders, each by more than any stated margin, and it's otherwise too close to tell if one is within that margin. Signs are counted likewise. A percentage is null where the mean size is within the margin. Agreement between methods doesn't show that they're right.", "quantities": [{"quantity": "the energy to take up the last ligand, in eV", "methods_and_checks": ["A model of a step in thermal atomic layer etching. Materials and reagents are varied systematically, so this pair needn't be a known or workable etch. Each value is the energy of its equation's right side less the left, so a large positive one is a very unfavourable step. What isn't in square brackets is a gas. Each gas is the one written molecule, though some would condense or form dimers, as those of Al and Ga do strongly. Plane-wave PAW DFT, with no zero-point terms. Learned potentials proposed the structures, r²SCAN+rVV10 converged them, and any other method is a single point on those. RPBE has no dispersion term, so can put a state that dispersion binds, as it does a large adsorbed molecule, far too high. This sort of step hasn't been checked against measurements on surfaces. With two or more ligands on the atom, one search alone can miss a far lower form. "], "members": [{"member": "1", "note": "[surface] + CO → [Mn with 1 CO].", "r²SCAN+rVV10": -0.42, "HSE06-D3(BJ)": -0.37, "rev-vdW-DF2": -0.37, "RPBE": -0.09, "ωB97M-V": -0.36}, {"member": "2", "note": "[Mn with 1 CO] + CO → [Mn with 2 CO]. With 2 CO, 1 of the surface's own Cl has gone to a new site, and that state's energy includes this, on which the methods can differ much. In r²SCAN+rVV10 the last CO's uptake costs energy. Only forms that hold it on this Mn atom were counted, so that state may be a forced one, whose energy includes the cost of opening the site, or a lower form was missed. The bonds that tie the atom to the surface fall from 5 to 4. By a learned potential, the surface with 2 CO on its Mn atom is metastable by about 0.6 eV.", "r²SCAN+rVV10": 0.22, "HSE06-D3(BJ)": 0.35, "rev-vdW-DF2": 0.22, "RPBE": 0.57, "ωB97M-V": 0.41}], "agreement": {"margin": 0.03, "all methods but RPBE": {"on_each_member's_sign": {"agree": 2, "disagree": 0}, "on_each_pair's_order": {"agree": 1, "disagree": 0}}, "all methods": {"on_each_member's_sign": {"agree": 2, "disagree": 0}, "on_each_pair's_order": {"agree": 1, "disagree": 0}}, "HSE06-D3(BJ) against r²SCAN+rVV10": {"on_each_member's_sign": {"agree": 2, "disagree": 0}, "on_each_pair's_order": {"agree": 1, "disagree": 0}, "mean_difference": 0.09, "mean_absolute_difference_as_percent_of_the_mean_size": 28.1, "mean_absolute_difference_in_changes_between_members_as_percent_of_their_mean_size": 12.5}, "rev-vdW-DF2 against r²SCAN+rVV10": {"on_each_member's_sign": {"agree": 2, "disagree": 0}, "on_each_pair's_order": {"agree": 1, "disagree": 0}, "mean_difference": 0.025, "mean_absolute_difference_as_percent_of_the_mean_size": 7.8, "mean_absolute_difference_in_changes_between_members_as_percent_of_their_mean_size": 7.8}, "ωB97M-V against r²SCAN+rVV10": {"on_each_member's_sign": {"agree": 2, "disagree": 0}, "on_each_pair's_order": {"agree": 1, "disagree": 0}, "mean_difference": 0.125, "mean_absolute_difference_as_percent_of_the_mean_size": 39.1, "mean_absolute_difference_in_changes_between_members_as_percent_of_their_mean_size": 20.3}, "RPBE against r²SCAN+rVV10": {"on_each_member's_sign": {"agree": 2, "disagree": 0}, "on_each_pair's_order": {"agree": 1, "disagree": 0}, "mean_difference": 0.34, "mean_absolute_difference_as_percent_of_the_mean_size": 106.2, "mean_absolute_difference_in_changes_between_members_as_percent_of_their_mean_size": 3.1}}}, {"quantity": "the energy for the atom to leave with its ligands, in eV", "methods_and_checks": ["A model of a step in thermal atomic layer etching. Materials and reagents are varied systematically, so this pair needn't be a known or workable etch. Each value is the energy of its equation's right side less the left, so a large positive one is a very unfavourable step. What isn't in square brackets is a gas. Each gas is the one written molecule, though some would condense or form dimers, as those of Al and Ga do strongly. Plane-wave PAW DFT, with no zero-point terms. Learned potentials proposed the structures, r²SCAN+rVV10 converged them, and any other method is a single point on those. RPBE has no dispersion term, so can put a state that dispersion binds, as it does a large adsorbed molecule, far too high. This sort of step hasn't been checked against measurements on surfaces. With two or more ligands on the atom, one search alone can miss a far lower form. "], "members": [{"member": "1", "note": "[Mn with 1 CO] → [vacancy] + MnCl₂(CO).", "r²SCAN+rVV10": 2.84, "HSE06-D3(BJ)": 3.04, "rev-vdW-DF2": 2.31, "RPBE": 0.94, "ωB97M-V": 3.12}, {"member": "2", "note": "[Mn with 2 CO] → [vacancy] + MnCl₂(CO)₂. With 2 CO, 1 of the surface's own Cl has gone to a new site, and that state's energy includes this, on which the methods can differ much. In r²SCAN+rVV10 the last CO's uptake costs energy. Only forms that hold it on this Mn atom were counted, so that state may be a forced one, whose energy includes the cost of opening the site, or a lower form was missed. The bonds that tie the atom to the surface fall from 5 to 4. In r²SCAN+rVV10 another spin of MnCl₂(CO)₂ lies within 0.3 eV, which the other methods didn't calculate and may prefer. By a learned potential, the surface with 2 CO on its Mn atom is metastable by about 0.6 eV.", "r²SCAN+rVV10": 2.12, "HSE06-D3(BJ)": 2.37, "rev-vdW-DF2": 1.57, "RPBE": 0.07, "ωB97M-V": 2.47}], "agreement": {"margin": 0.03, "all methods but RPBE": {"on_each_member's_sign": {"agree": 2, "disagree": 0}, "on_each_pair's_order": {"agree": 1, "disagree": 0}}, "all methods": {"on_each_member's_sign": {"agree": 2, "disagree": 0}, "on_each_pair's_order": {"agree": 1, "disagree": 0}}, "HSE06-D3(BJ) against r²SCAN+rVV10": {"on_each_member's_sign": {"agree": 2, "disagree": 0}, "on_each_pair's_order": {"agree": 1, "disagree": 0}, "mean_difference": 0.225, "mean_absolute_difference_as_percent_of_the_mean_size": 9.1, "mean_absolute_difference_in_changes_between_members_as_percent_of_their_mean_size": 6.9}, "rev-vdW-DF2 against r²SCAN+rVV10": {"on_each_member's_sign": {"agree": 2, "disagree": 0}, "on_each_pair's_order": {"agree": 1, "disagree": 0}, "mean_difference": -0.54, "mean_absolute_difference_as_percent_of_the_mean_size": 21.8, "mean_absolute_difference_in_changes_between_members_as_percent_of_their_mean_size": 2.8}, "ωB97M-V against r²SCAN+rVV10": {"on_each_member's_sign": {"agree": 2, "disagree": 0}, "on_each_pair's_order": {"agree": 1, "disagree": 0}, "mean_difference": 0.315, "mean_absolute_difference_as_percent_of_the_mean_size": 12.7, "mean_absolute_difference_in_changes_between_members_as_percent_of_their_mean_size": 9.7}, "RPBE against r²SCAN+rVV10": {"on_each_member's_sign": {"agree": 2, "disagree": 0}, "on_each_pair's_order": {"agree": 1, "disagree": 0}, "mean_difference": -1.98, "mean_absolute_difference_as_percent_of_the_mean_size": 79.6, "mean_absolute_difference_in_changes_between_members_as_percent_of_their_mean_size": 20.8}}}, {"quantity": "the energy of the whole removal from this site, in eV", "methods_and_checks": ["A model of a step in thermal atomic layer etching. Materials and reagents are varied systematically, so this pair needn't be a known or workable etch. Each value is the energy of its equation's right side less the left, so a large positive one is a very unfavourable step. What isn't in square brackets is a gas. Each gas is the one written molecule, though some would condense or form dimers, as those of Al and Ga do strongly. Plane-wave PAW DFT, with no zero-point terms. Learned potentials proposed the structures, r²SCAN+rVV10 converged them, and any other method is a single point on those. RPBE has no dispersion term, so can put a state that dispersion binds, as it does a large adsorbed molecule, far too high. This sort of step hasn't been checked against measurements on surfaces. With two or more ligands on the atom, one search alone can miss a far lower form. "], "members": [{"member": "1", "note": "[surface] + CO → [vacancy] + MnCl₂(CO).", "r²SCAN+rVV10": 2.42, "HSE06-D3(BJ)": 2.67, "rev-vdW-DF2": 1.94, "RPBE": 0.85, "ωB97M-V": 2.76}, {"member": "2", "note": "[surface] + 2 CO → [vacancy] + MnCl₂(CO)₂. In r²SCAN+rVV10 another spin of MnCl₂(CO)₂ lies within 0.3 eV, which the other methods didn't calculate and may prefer.", "r²SCAN+rVV10": 1.91, "HSE06-D3(BJ)": 2.35, "rev-vdW-DF2": 1.42, "RPBE": 0.55, "ωB97M-V": 2.52}], "agreement": {"margin": 0.03, "all methods but RPBE": {"on_each_member's_sign": {"agree": 2, "disagree": 0}, "on_each_pair's_order": {"agree": 1, "disagree": 0}}, "all methods": {"on_each_member's_sign": {"agree": 2, "disagree": 0}, "on_each_pair's_order": {"agree": 1, "disagree": 0}}, "HSE06-D3(BJ) against r²SCAN+rVV10": {"on_each_member's_sign": {"agree": 2, "disagree": 0}, "on_each_pair's_order": {"agree": 1, "disagree": 0}, "mean_difference": 0.345, "mean_absolute_difference_as_percent_of_the_mean_size": 15.9, "mean_absolute_difference_in_changes_between_members_as_percent_of_their_mean_size": 37.3}, "rev-vdW-DF2 against r²SCAN+rVV10": {"on_each_member's_sign": {"agree": 2, "disagree": 0}, "on_each_pair's_order": {"agree": 1, "disagree": 0}, "mean_difference": -0.485, "mean_absolute_difference_as_percent_of_the_mean_size": 22.4, "mean_absolute_difference_in_changes_between_members_as_percent_of_their_mean_size": 2.0}, "ωB97M-V against r²SCAN+rVV10": {"on_each_member's_sign": {"agree": 2, "disagree": 0}, "on_each_pair's_order": {"agree": 1, "disagree": 0}, "mean_difference": 0.475, "mean_absolute_difference_as_percent_of_the_mean_size": 21.9, "mean_absolute_difference_in_changes_between_members_as_percent_of_their_mean_size": 52.9}, "RPBE against r²SCAN+rVV10": {"on_each_member's_sign": {"agree": 2, "disagree": 0}, "on_each_pair's_order": {"agree": 1, "disagree": 0}, "mean_difference": -1.46, "mean_absolute_difference_as_percent_of_the_mean_size": 67.7, "mean_absolute_difference_in_changes_between_members_as_percent_of_their_mean_size": 41.2}}}, {"quantity": "the energy of the whole removal from the bulk crystal, in eV", "methods_and_checks": ["A model of a step in thermal atomic layer etching. Materials and reagents are varied systematically, so this pair needn't be a known or workable etch. Each value is the energy of its equation's right side less the left, so a large positive one is a very unfavourable step. What isn't in square brackets is a gas. Each gas is the one written molecule, though some would condense or form dimers, as those of Al and Ga do strongly. Plane-wave PAW DFT, with no zero-point terms. Learned potentials proposed the structures, r²SCAN+rVV10 converged them, and any other method is a single point on those. RPBE has no dispersion term, so can put a state that dispersion binds, as it does a large adsorbed molecule, far too high. This sort of step hasn't been checked against measurements on surfaces. With two or more ligands on the atom, one search alone can miss a far lower form. "], "members": [{"member": "1", "note": "[Mn's share of the crystal] + CO → MnCl₂(CO).", "r²SCAN+rVV10": 1.9, "HSE06-D3(BJ)": 2.07, "rev-vdW-DF2": 1.53, "RPBE": 0.65, "ωB97M-V": 2.15}, {"member": "2", "note": "[Mn's share of the crystal] + 2 CO → MnCl₂(CO)₂. In r²SCAN+rVV10 another spin of MnCl₂(CO)₂ lies within 0.3 eV, which the other methods didn't calculate and may prefer.", "r²SCAN+rVV10": 1.39, "HSE06-D3(BJ)": 1.74, "rev-vdW-DF2": 1.01, "RPBE": 0.35, "ωB97M-V": 1.9}], "agreement": {"margin": 0.03, "all methods but RPBE": {"on_each_member's_sign": {"agree": 2, "disagree": 0}, "on_each_pair's_order": {"agree": 1, "disagree": 0}}, "all methods": {"on_each_member's_sign": {"agree": 2, "disagree": 0}, "on_each_pair's_order": {"agree": 1, "disagree": 0}}, "HSE06-D3(BJ) against r²SCAN+rVV10": {"on_each_member's_sign": {"agree": 2, "disagree": 0}, "on_each_pair's_order": {"agree": 1, "disagree": 0}, "mean_difference": 0.26, "mean_absolute_difference_as_percent_of_the_mean_size": 15.8, "mean_absolute_difference_in_changes_between_members_as_percent_of_their_mean_size": 35.3}, "rev-vdW-DF2 against r²SCAN+rVV10": {"on_each_member's_sign": {"agree": 2, "disagree": 0}, "on_each_pair's_order": {"agree": 1, "disagree": 0}, "mean_difference": -0.375, "mean_absolute_difference_as_percent_of_the_mean_size": 22.8, "mean_absolute_difference_in_changes_between_members_as_percent_of_their_mean_size": 2.0}, "ωB97M-V against r²SCAN+rVV10": {"on_each_member's_sign": {"agree": 2, "disagree": 0}, "on_each_pair's_order": {"agree": 1, "disagree": 0}, "mean_difference": 0.38, "mean_absolute_difference_as_percent_of_the_mean_size": 23.1, "mean_absolute_difference_in_changes_between_members_as_percent_of_their_mean_size": 51.0}, "RPBE against r²SCAN+rVV10": {"on_each_member's_sign": {"agree": 2, "disagree": 0}, "on_each_pair's_order": {"agree": 1, "disagree": 0}, "mean_difference": -1.15, "mean_absolute_difference_as_percent_of_the_mean_size": 69.6, "mean_absolute_difference_in_changes_between_members_as_percent_of_their_mean_size": 41.2}}}]}